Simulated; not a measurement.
{"formula": "BaNi2Al2", "space_group": "P4/nmm", "property": "orbital make-up of the electronic states", "method": {"name": "r²SCAN, with Löwdin's projections of the states", "program": "our DFT code", "known_error": "In our tests on 61 crystals, our DFT code and VASP agreed within 0.05 eV on a centre and 1 point on a share nine times in ten, but another choice of orbitals often changes a share by 10 to 60% of itself, and typically moves a centre by 0.1 eV, or by 0.3 for an early metal's d and 0.7 for a metal's p."}, "notes": ["Our DFT code projects the states on free atoms' orbitals, made orthogonal by Löwdin's method, and our own script averages over energy, so counts and shares are approximate.", "A shell's centre is the mean energy of the middle 80% of its filled states, over all its element's atoms, and its marks are the means around their 10% and 90% points. Its count includes its share of the bonds, so a formally empty shell has one too.", "Energies are from the Fermi level, and states are counted down to −12 eV, or −17 for Ba 5p and Al 3p. A shell may have gaps between its marks, so its centre is a mean and needn't be a level. Weight in a distant band can pull a mark far out, and the centre too.", "Densities of states are of both spins, and are converged to about 5%, except beside narrow peaks and in dips. Those at the Fermi level are averaged over about 0.1 eV, so beside a steep edge they take in its tail.", "The rest of the states lies in shells that aren't named, such as most elements' outer s, or in no orbital, as between the atoms. Most metals' empty p shells aren't projected on, so their neighbours' counts and shares take in part of that weight.", "The empty d shell of Ba is projected on for the shares, and not for the counts.", "The d shell of Ba is wide enough to take in part of the neighbours' states, so its weight at the Fermi level can be too high.", "These states are calculated without spin–orbit coupling, which would split Ba 5p."], "caution": "The crystal's structure or ground state is in some doubt; see the notes after the results.", "structure": {"origin_choice": 2, "cell": {"a": 4.172, "c": 11.684}, "sites": [["Ba", "2c", 0.25, 0.25, 0.2495], ["Ni", "2a", 0.75, 0.25, 0], ["Ni", "2c", 0.25, 0.25, 0.6072], ["Al", "2b", 0.75, 0.25, 0.5], ["Al", "2c", 0.25, 0.25, 0.9086]], "relaxed_in": "r²SCAN", "starting_structure": "a guess, made by putting other elements into a known structure and scaling its cell"}, "values": {"filled_shells": {"Ba 5p": {"electrons_per_atom": 5.9, "centre_eV": -13.28, "lower_mark_eV": -13.5, "upper_mark_eV": -12.5}, "Ni 3d": {"electrons_per_atom": 9.0, "centre_eV": -1.82, "lower_mark_eV": -2.8, "upper_mark_eV": -1.1}, "Al 3p": {"electrons_per_atom": 2.4, "centre_eV": -2.63, "lower_mark_eV": -6.8, "upper_mark_eV": -0.4}}, "states_at_the_fermi_level_per_eV_per_atom": 0.57, "mean_states_per_eV_per_atom_in_ranges_from_the_fermi_level": {"−1.5 to 0 eV": 0.98, "−0.3 to 0 eV": 0.65, "0 to 0.3 eV": 0.57, "0 to 1.5 eV": 0.56}, "shares_at_the_fermi_level_percent": {"Ni 3d": 39, "Al 3p": 30, "Ba 5d": 17, "the rest": 14}, "states_at_the_fermi_level_per_eV_per_atom_of_its_element": {"Ba 5d": 0.47, "Ni 3d": 0.57, "Al 3p": 0.43}}, "ground_state": {"method": "r²SCAN", "program": "our DFT code", "energy_above_hull_meV_per_atom": 305, "magnetic_order": "none"}, "notes_on_the_results": {"notes": ["Within 1.5 eV of the Fermi level the density of states, per eV and atom and averaged over about 0.1 eV, is highest (5.06) at the lower end of that range. Within 1.5 eV of the Fermi level it is lowest (0.40) at −0.85 eV.", "The remaining notes are on the crystal's structure and ground state.", "The crystal's relaxation moved far from the starting structure."]}, "run_times": {"this_property": ["Our DFT code, r²SCAN single point with density of states, 2 runs (10 atoms, 243 k-points, 1,536-point k-mesh for the density of states): 16 s each on 16 vCPUs (AMD EPYC).", "Of these, the runs added for the analysis of the shells (methods run: r²SCAN) used 4.3 vCPU-minutes.", "Of these, the runs added for the analysis of the Fermi level (methods run: r²SCAN) used 4.3 vCPU-minutes.", "A calculation may also rest on runs that weren't added for it."]}}